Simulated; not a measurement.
{"material": "amorphous Ge₃₆Se₆₄", "family": "chalcogenide glasses", "design": {"Ge": 36, "As": 0, "Sb": 0, "Si": 0, "Ga": 0, "chalcogens": {"Se": 100}}, "nominal_atomic_percent": {"Ge": 36, "Se": 64.0}, "method": "One small cell of this glass, which a learned potential quenched from the melt. r²SCAN-D3 in the DFT code relaxed the atoms without spin, in a cell whose volume the potential had set, and HSE06 was run on the result. A gap lies between a cell's highest filled and lowest empty levels at Γ. The gap without tail states leaves about four orbitals per hundred atoms out of each band. The formation energy is from the elements' crystals, with no correction. The quench is many orders of magnitude faster than any real melt's, and the glass has no hydrogen or pores, so a deposited film may be denser or lighter. This composition may crystallise or unmix when it is really melted. In tests r²SCAN-D3 lowered the potential's resting cells by 20 to 75 meV/atom, so the potential's structures are approximate.", "check_against_measurements": "None of these values has been checked against measurements.", "atoms_in_the_cell": {"Ge": 29, "Se": 52}, "shows_crystalline_order": false, "formation_energy_ev_per_atom": -0.198, "r2scan_gap_ev": 1.486, "r2scan_gap_without_tail_states_ev": 1.874, "hse06_gap_ev": 1.944, "hse06_gap_without_tail_states_ev": 2.402, "relaxation": {"converged": true, "steps": 11, "energy_change_ev": -1.179, "largest_force_left_ev_per_angstrom": 0.051}, "structure_from_the_learned_potential": {"cubic_cell_side_angstrom": 13.56, "positions_angstrom": {"Ge": [[12.807, 10.097, 8.702], [10.633, 12.949, 12.219], [2.119, 1.498, 8.838], [8.407, 2.489, 11.673], [2.25, 6.035, 4.427], [3.907, 10.616, 4.913], [5.136, 0.747, 10.784], [4.921, 0.418, 7.272], [11.737, 12.271, 6.846], [2.689, 7.294, 7.262], [1.719, 4.62, 1.702], [5.81, 8.999, 11.278], [11.549, 10.016, 0.409], [1.669, 3.301, 11.619], [10.031, 8.047, 3.549], [2.33, 9.247, 10.29], [8.517, 5.644, 1.401], [8.907, 5.041, 8.687], [10.566, 7.425, 7.416], [12.18, 6.559, 1.188], [7.234, 0.859, 4.766], [3.07, 1.28, 0.312], [0.543, 4.408, 7.779], [9.571, 1.879, 2.026], [10.737, 1.057, 5.116], [6.477, 7.144, 8.117], [8.481, 10.302, 12.122], [2.848, 11.443, 1.685], [3.956, 0.204, 3.865]], "Se": [[3.326, 9.417, 8.099], [10.451, 5.133, 6.838], [12.515, 7.745, 8.767], [3.625, 3.589, 0.674], [2.386, 5.75, 9.143], [13.393, 8.545, 0.647], [6.762, 12.649, 6.273], [10.205, 6.365, 13.478], [5.252, 2.131, 4.273], [10.039, 9.03, 5.769], [8.51, 12.306, 13.303], [8.815, 2.259, 5.865], [10.693, 9.516, 11.779], [0.062, 2.788, 9.69], [3.797, 10.049, 11.973], [10.331, 12.276, 4.955], [2.287, 2.941, 6.891], [8.053, 0.124, 2.624], [7.117, 8.735, 13.258], [1.861, 10.366, 3.613], [7.484, 0.941, 10.132], [0.576, 10.825, 10.525], [8.888, 7.45, 9.219], [2.992, 12.896, 5.88], [6.73, 4.642, 8.017], [10.257, 1.865, 13.217], [12.282, 12.258, 0.401], [1.57, 7.076, 10.957], [2.056, 0.406, 2.374], [4.21, 6.237, 5.761], [4.325, 12.626, 9.314], [5.445, 6.881, 10.35], [5.095, 11.869, 2.905], [8.585, 3.856, 2.904], [12.272, 1.02, 6.933], [9.833, 4.069, 10.622], [1.308, 0.977, 12.374], [0.064, 10.877, 6.607], [2.448, 6.829, 2.215], [0.795, 7.302, 5.813], [6.783, 5.463, 13.327], [7.26, 10.478, 10.087], [10.749, 11.331, 8.776], [4.981, 0.077, 13.099], [1.434, 3.859, 3.939], [6.63, 3.118, 13.124], [13.305, 4.572, 0.399], [11.794, 6.438, 3.518], [7.869, 7.189, 3.085], [11.699, 1.784, 3.087], [3.924, 2.78, 10.202], [10.024, 10.039, 2.23]]}}, "structure_relaxed_by_dft": {"cubic_cell_side_angstrom": 13.56, "positions_angstrom": {"Ge": [[12.743, 10.219, 8.789], [10.685, 12.808, 12.308], [2.369, 1.722, 8.555], [8.377, 2.466, 11.622], [2.289, 6.189, 4.378], [3.903, 10.701, 4.993], [5.085, 0.655, 10.801], [4.976, 0.503, 7.278], [11.891, 12.366, 6.743], [2.515, 7.307, 7.28], [1.867, 4.657, 1.719], [5.701, 8.862, 11.338], [11.514, 9.995, 0.54], [1.7, 3.356, 11.464], [9.964, 7.939, 3.639], [2.172, 9.193, 10.441], [8.45, 5.693, 1.395], [8.83, 4.921, 8.613], [10.463, 7.45, 7.468], [12.212, 6.514, 1.27], [7.358, 0.793, 4.711], [3.009, 1.353, 0.295], [0.355, 4.393, 7.778], [9.539, 1.916, 1.935], [10.849, 1.076, 4.962], [6.405, 7.074, 8.117], [8.383, 10.184, 12.227], [2.732, 11.331, 1.74], [4.061, 0.223, 3.829]], "Se": [[3.096, 9.376, 8.226], [10.494, 5.158, 6.883], [12.421, 7.839, 8.76], [3.678, 3.623, 0.563], [2.244, 5.631, 9.058], [13.363, 8.542, 0.793], [6.743, 12.627, 6.175], [10.253, 6.296, 13.539], [5.434, 2.108, 4.077], [9.897, 9.027, 5.79], [8.477, 12.214, 13.327], [8.92, 2.216, 5.797], [10.626, 9.516, 11.9], [0.175, 2.609, 9.599], [3.734, 10.012, 12.011], [10.538, 12.295, 4.814], [2.673, 3.721, 7.068], [8.295, 13.549, 2.65], [6.889, 8.758, 13.42], [1.875, 10.235, 3.676], [7.428, 0.795, 10.254], [0.446, 10.802, 10.695], [8.796, 7.272, 9.248], [3.025, 13.061, 5.835], [6.671, 4.545, 7.903], [10.235, 1.774, 13.165], [12.257, 12.193, 0.628], [1.417, 7.053, 10.976], [2.152, 0.506, 2.395], [4.207, 6.771, 5.702], [4.525, 12.537, 9.245], [5.373, 6.768, 10.356], [5.064, 11.837, 2.891], [8.481, 3.846, 2.818], [12.467, 1.135, 6.679], [9.935, 3.706, 10.33], [1.139, 1.174, 12.498], [0.211, 10.944, 6.786], [2.561, 6.894, 2.122], [0.652, 7.187, 5.817], [6.938, 5.616, 13.1], [7.225, 10.27, 10.149], [10.8, 11.564, 8.726], [4.94, 0.122, 13.151], [1.738, 3.905, 3.968], [6.67, 3.284, 13.041], [13.378, 4.581, 0.51], [11.71, 6.328, 3.581], [7.796, 7.034, 3.275], [11.702, 1.958, 2.946], [4.024, 2.732, 10.266], [9.769, 9.789, 2.159]]}}, "run_times": ["a learned potential's quench at 0.5 K/ps in LAMMPS, 4 melts to a run, 4 runs (400 atoms): 4,431 to 4,591 s each on 4 vCPUs (Intel Xeon).", "a learned potential's quench of 6 small cells in LAMMPS (80 atoms): 160 s on 4 vCPUs (Intel Xeon).", "r²SCAN-D3 relaxation, 6 runs (80 to 81 atoms): 70 to 404 s each on 16 vCPUs (AMD EPYC).", "r²SCAN-D3 single point, 6 runs (80 to 81 atoms): 10 to 28 s each on 16 vCPUs (AMD EPYC, Intel Xeon).", "HSE06 single point, 6 runs (80 to 81 atoms): 31 to 98 s each on 16 vCPUs (AMD EPYC, Intel Xeon)."]}